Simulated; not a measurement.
{"formula": "CuCo4GaS8", "space_group": "F-43m", "property": "Seebeck coefficient against doping and temperature", "of": {"carriers": "electrons"}, "method": {"name": "Boltzmann equation at a constant relaxation time, on HSE06's bands with spin–orbit coupling, as our own script fitted them to its levels and r²SCAN's", "program": "The DFT code and BoltzTraP2 26.3.1", "known_error": "In our tests on 16 doped crystals with gaps under 1 eV in r²SCAN, it missed 66 measured coefficients by 20 μV/K in the median, and nine in ten by under 70."}, "notes": ["BoltzTraP2 interpolated the bands from 78 k-points that symmetry leaves distinct, and misses further points near the edges by about 2 meV.", "Each mass is that of one parabolic band with as many electrons and the same conductivity or Seebeck coefficient.", "While one sign of carrier conducts, the coefficient depends on how the relaxation time changes with energy, and not on its length. The second set of values has scattering in proportion to the density of states, which in doped crystals missed measurements by more, nearly always falling short, and sometimes had the wrong sign.", "Doping only moves the Fermi level in the static crystal's bands, which is crude at 10²¹ per cm³. Phonon drag and polarons are left out, and whether the crystal can be so doped or so heated isn't calculated.", "The remaining notes are on the crystal's structure and ground state.", "r²SCAN puts Cu's and Ag's filled d levels too high, so such a compound's gap is typically 0.6 to 1.1 eV too narrow, and can close."], "caution": "Some of these results are doubtful; see the notes after them.", "structure": {"cell": {"a": 9.534}, "sites": [["Cu", "4a", 0, 0, 0], ["Co", "16e", 0.6277, 0.6277, 0.6277], ["Ga", "4c", 0.25, 0.25, 0.25], ["S", "16e", 0.3886, 0.3886, 0.3886], ["S", "16e", 0.8615, 0.8615, 0.8615]], "relaxed_in": "r²SCAN", "starting_structure": "a guess, made by putting other elements into another crystal's structure, and relaxing or resizing it with learned potentials"}, "values": {"net_doping_per_cm3": [1e+18, 1e+19, 1e+20, 1e+21], "seebeck_coefficient_microvolt_per_K": {"300 K": [-648, -450, -257, -94], "600 K": [-737, -539, -342, -157], "900 K": [-784, -586, -389, -197]}, "seebeck_coefficient_with_scattering_by_density_of_states_microvolt_per_K": {"300 K": [-588, -391, -205, -61], "600 K": [-684, -486, -290, -114], "900 K": [-734, -537, -340, -154]}, "conductivity_over_relaxation_time_1e18_per_ohm_m_s": {"300 K": [0.035, 0.35, 3.6, 35], "600 K": [0.034, 0.34, 3.4, 33], "900 K": [0.032, 0.32, 3.2, 31]}, "undoped_seebeck_coefficient_microvolt_per_K": {"900 K": -329}, "undoped_seebeck_coefficient_with_scattering_by_density_of_states_microvolt_per_K": {"900 K": -162}, "undoped_conductivity_over_relaxation_time_1e18_per_ohm_m_s": {"900 K": 0.0014}, "undoped_carriers_of_each_sign_per_cm3": {"900 K": 2.8e+16}, "fermi_level_above_the_conduction_band_bottom_eV": {"300 K": [-0.13, -0.07, 0.0, 0.11], "600 K": [-0.31, -0.19, -0.07, 0.08], "900 K": [-0.52, -0.34, -0.16, 0.05]}, "conductivity_mass_in_electron_masses": {"300 K": [0.8, 0.8, 0.79, 0.81], "600 K": [0.82, 0.82, 0.82, 0.85], "900 K": [0.87, 0.87, 0.88, 0.91]}, "seebeck_mass_in_electron_masses": {"300 K": [3.3, 3.3, 3.3, 3.3], "600 K": [3.3, 3.3, 3.3, 3.3], "900 K": [3.2, 3.2, 3.2, 3.1]}, "highest_power_factor_over_relaxation_time_1e10_W_per_m_K2_s": {"300 K": 32, "600 K": 82, "900 K": 120}, "doping_at_that_power_factor_per_cm3": {"300 K": 5e+20, "600 K": 1e+21, "900 K": 1e+21}, "seebeck_coefficient_at_that_power_factor_microvolt_per_K": {"300 K": -138, "600 K": -157, "900 K": -197}, "gap_of_these_bands_eV": 1.56}, "ground_state": {"method": "r²SCAN", "program": "dft", "energy_above_hull_meV_per_atom": 0, "magnetic_order": "none"}, "notes_on_the_results": {"notes": ["The bands are r²SCAN's, corrected by a fit to HSE06's own levels at 33 k-points. Near the edges the fit misses a point that is left out of it by about 7 meV, on average.", "The bands have a gap of 1.56 eV, against a gap of 0.88 eV in r²SCAN with spin–orbit coupling.", "Within 0.3 eV of their bottom, the conduction bands have minima at X (3 valleys, shared by 2 bands), at X (3 valleys, 0.04 eV higher) and at X (3 valleys, 0.27 eV higher). Valleys with a barrier of under 15 meV between them count as one.", "The undoped values hang on the gap, and the coefficient above all on the assumption that electrons and holes have the same relaxation time. At 900 K they hold only for a perfect crystal, since a real one's defects can outnumber so few carriers. At 300 and 600 K the gap is too wide for the sums to give them.", "The highest power factor is sought among the dopings of 10¹⁷ to 10²¹ per cm³ that give the coefficient the carriers' own sign, and leave the Fermi level within 0.5 eV of the gap. At 600 and 900 K it is still rising at one of those limits."]}, "run_times": {"this_property": ["r²SCAN+SOC single point with band energies, 6 runs (14 atoms, 5×5×5 k-mesh): from 17 s (bands at 4 k-points) to 89 s (bands at 96 k-points) on 16 vCPUs, summing to 3.3 min.", "Gaussian-process model of a hybrid's correction to the bands, 3 runs: 1 to 2 s each on 4 vCPUs (AMD EPYC), summing to 4 s.", "HSE06+SOC single point with band energies, 2 runs (14 atoms, 16 k-points, light settings): 3.8 min (bands at 12 k-points) and 5.7 min (bands at 18 k-points) on 16 vCPUs (Intel Xeon).", "BoltzTraP2, band interpolation and Boltzmann transport (14 atoms, 24 bands, 78 irreducible k-points): 10 s on 4 vCPUs (AMD EPYC).", "BoltzTraP2, band interpolation and search for valleys (14 atoms, 24 bands, 78 irreducible k-points): 3 s on 4 vCPUs (AMD EPYC).", "Together these used 3.4 vCPU-hours."]}}